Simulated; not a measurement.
{"property": "nucleation of a metal on a surface: a small cluster, flat against heaped", "metal": "Re", "atoms": 3, "substrate": "monolayer MoSe₂", "series": ["Re clusters on monolayer MoSe₂, by the number of atoms", "Clusters of 3 atoms on monolayer MoSe₂, by the metal", "Clusters of 3 Re atoms, by the substrate"], "slab": "It's one free-standing layer. Its cell has 48 atoms.", "method": "Plane-wave PAW DFT, with a dipole correction, a 2×2 k-mesh and 0.03 eV of Gaussian smearing, from which the energies are extrapolated to none. r²SCAN+rVV10 (cutoff 450 eV) chose the structures. PBEsol (420 eV) and rev-vdW-DF2 (420 eV) relaxed those again wherever they give a value, with no wider search. Each of these has its own lattice constant. In the DFT code each final energy had a search for lower electronic states with collinear spins, which doesn't try every magnetic order. There is no spin–orbit, zero-point or thermal term, and no vibrations were calculated. The free atom is in each method's lowest state, which needn't be the real atom's.", "search": "The learned potentials PET-MAD-S v1.6.0 and PET-OMat-S v1.0.0 (with D3) and a third one relaxed 370 random, grown and altered starts, and any that split or came within 4.3 Å of its periodic image was dropped. r²SCAN+rVV10 at 450 eV on a 1×1 k-mesh shifted off Γ began to relax 18 of their low structures, and went on with 8, of which 4 had the full settings. A potential also chose some of the relaxations' steps, but every structure here ends on DFT's own forces (at most 0.06 eV/Å, or 0.08 in the other relaxed methods).", "definitions": "A cluster is heaped if an atom sits on top of others, or stands over 1.2 Å above one and clearly further from the slab, so an upright one counts. Any other is called flat, and can be tilted, puckered or even three-dimensional. Either may be a saddle. One under which a bond of the slab has parted counts apart, as reacted. Reactions, alloying and defects weren't searched for. But for their difference, the energies are of the lower of flat and heaped, and a positive binding is a gain.", "known_errors": "This method missed our own marks against measurements. In r²SCAN+rVV10, dimers' binding on metals had a median error of 47% (0.09 eV; always guessing the measured median gives 34%), too strong in 6 of 14, with the right sign in 10 of 11 changes over 0.1 eV. Lone atoms' binding, nearly all on metals, had a median error of 26% (0.53 eV; always guessing the measured median gives 15%), too strong in 21 of 26, with the right sign in 48 of 62 changes over 0.1 eV. Whether the flat cluster of six is the lower gave the observed wetting in 50 of 59 pairs, and wrongly said 'wets' in 9 and 'does not wet' in 0, while guessing that metals alone are wetted gets 50. No nitride, silica or passivated face was among these. A search of twice the effort from another seed, on 25 random pairs of this sort, ended over 0.1 eV lower for 8 of 129 structures and as much higher for 1 (by at most 1.2 eV, or 11% of that one's binding against free atoms). It found 6 forms that the first hadn't, and missed 3. With a denser mesh (and a metal one layer thicker) or a wider sheet, the binding per atom of 12 clusters of four against free atoms moved by at most 0.09 eV (2%). Heaped less flat moved by at most 0.11 eV (10% of its mean size), but for one case whose new search missed the lowest heap, by 2.0 eV.", "doubts": ["Some of these results are doubtful; see the notes after them."], "energies_eV": {"heaped less flat, for the whole cluster (positive if flat is lower)": {"r²SCAN+rVV10": -0.97, "PBEsol": -1.57, "rev-vdW-DF2": -1.24}, "binding per atom, against lone adatoms": {"r²SCAN+rVV10": 2.22, "PBEsol": 2.51, "rev-vdW-DF2": 2.48}, "binding of the last atom, against a lone adatom": {"r²SCAN+rVV10": 3.65, "PBEsol": 4.25, "rev-vdW-DF2": 3.96}, "energy per atom over the bulk metal": {"r²SCAN+rVV10": 4.45, "PBEsol": 4.34, "rev-vdW-DF2": 4.21}, "binding per atom, against free atoms": {"r²SCAN+rVV10": 3.51, "PBEsol": 4.45, "rev-vdW-DF2": 3.87}}, "agreement_on_the_sign": {"heaped less flat, for the whole cluster (positive if flat is lower)": "all 3 methods agree", "binding per atom, against lone adatoms": "all 3 methods agree"}, "reacted_over_the_lowest_intact_in_r²SCAN+rVV10_eV": -2.49, "structures_in_r²SCAN+rVV10": {"surface_cell_ang": [[13.22, 0.0], [6.61, 11.44]], "flat": {"shape": "planar", "raised_atoms": 0, "distances_between_neighbours_ang": [2.28, 2.28, 2.32], "each_atom's_nearest_in_the_slab_ang": ["Se 2.49", "Se 2.48", "Se 2.48"], "heights_over_the_clean_slab's_highest_atom_but_H_ang": [2.39, 2.42, 2.42], "largest_move_of_a_slab_atom_but_H_ang": 0.05, "bader_charge_e": 0.55, "atoms'_Hirshfeld_moments_muB": [1.1, 1.6, 1.5], "moment_of_the_cell_muB": 5.0, "highest_filled_and_lowest_empty_level_on_the_mesh_from_the_vacuum_eV": [-4.37, -4.2], "binding_within_the_cluster_lifted_off_and_frozen_eV": 6.62, "binding_of_that_frozen_cluster_to_the_slab_eV": 2.94, "distance_to_its_periodic_image_ang": 10.9, "atoms_from_its_middle_ang": ["Re 1.13 0.66 -0.02", "Re -1.16 0.67 0.01", "Re 0.03 -1.33 0.01"], "nearest_slab_atoms_ang": ["Se -1.67 0.98 -2.39", "Se 0.02 -1.94 -2.39", "Se 1.70 0.98 -2.42"]}, "heaped": {"shape": "planar", "raised_atoms": 1, "distances_between_neighbours_ang": [2.27, 2.27, 2.7], "each_atom's_nearest_in_the_slab_ang": ["Se 2.36, Se 2.40, Se 2.58", "Se 3.45", "Se 2.36, Se 2.40, Se 2.58"], "heights_over_the_clean_slab's_highest_atom_but_H_ang": [1.44, 3.27, 1.44], "largest_move_of_a_slab_atom_but_H_ang": 0.39, "bader_charge_e": 0.72, "atoms'_Hirshfeld_moments_muB": [0.5, -0.5, 0.5], "moment_of_the_cell_muB": 1.0, "highest_filled_and_lowest_empty_level_on_the_mesh_from_the_vacuum_eV": [-4.37, -3.89], "binding_within_the_cluster_lifted_off_and_frozen_eV": 6.43, "binding_of_that_frozen_cluster_to_the_slab_eV": 4.1, "distance_to_its_periodic_image_ang": 10.5, "atoms_from_its_middle_ang": ["Re 0.68 1.17 -0.61", "Re 0.00 0.00 1.22", "Re -0.68 -1.17 -0.61"], "nearest_slab_atoms_ang": ["Se 1.22 -0.71 -1.93", "Se -0.84 2.41 -1.99", "Se -2.51 -0.48 -2.00", "Se 2.54 2.34 -1.95", "Se -0.76 -3.37 -1.95", "Mo 0.86 1.40 -3.66", "Mo -0.78 -1.45 -3.66"]}, "reacted": {"shape": "planar", "distances_between_neighbours_ang": [2.19, 2.43, 2.61], "each_atom's_nearest_in_the_slab_ang": ["Se 2.47, Se 2.50, Se 2.63, Mo 2.84", "Mo 2.36, Se 2.47, Se 2.59, Mo 2.65", "Se 2.45, Se 2.58"], "heights_over_the_clean_slab's_highest_atom_but_H_ang": [1.02, -0.04, 1.77], "slab_bonds_parted": {"Mo–Se": 3}, "largest_move_of_a_slab_atom_but_H_ang": 3.29, "bader_charge_e": 0.95, "atoms'_Hirshfeld_moments_muB": [0.4, 0.0, -0.1], "moment_of_the_cell_muB": 1.0, "highest_filled_and_lowest_empty_level_on_the_mesh_from_the_vacuum_eV": [-4.69, -4.34], "distance_to_its_periodic_image_ang": 11.2, "atoms_from_its_middle_ang": ["Re -0.83 -1.10 0.11", "Re 1.16 0.21 -0.96", "Re -0.32 0.89 0.85"], "nearest_slab_atoms_ang": ["Mo 0.22 1.26 -2.85", "Se 0.20 -0.98 2.35", "Se 2.24 2.41 -0.62", "Se -3.04 -0.55 -0.93", "Se -1.34 2.25 -1.10", "Se 3.61 -0.60 -0.89", "Se -1.30 -3.45 -0.97", "Mo 2.01 -1.57 -2.73", "Mo -1.33 -1.54 -2.66", "Mo 3.66 1.33 -2.54"]}}, "lone_adatom": {"binding_against_the_free_atom_eV": {"r²SCAN+rVV10": 1.29, "PBEsol": 1.94, "rev-vdW-DF2": 1.39}, "in_r²SCAN+rVV10": {"each_atom's_nearest_in_the_slab_ang": ["Se 2.34, Se 2.34, Se 2.38, Mo 2.68"], "heights_over_the_clean_slab's_highest_atom_but_H_ang": [1.1], "largest_move_of_a_slab_atom_but_H_ang": 0.39, "bader_charge_e": 0.42, "atoms'_Hirshfeld_moments_muB": [2.0], "moment_of_the_cell_muB": 3.0, "highest_filled_and_lowest_empty_level_on_the_mesh_from_the_vacuum_eV": [-4.78, -4.1]}}, "free_atom's_unpaired_electrons": {"r²SCAN+rVV10": 5.0, "PBEsol": 5.0, "rev-vdW-DF2": 5.0, "HSE06+D3(BJ)": 5.0}, "bulk_metal_cohesive_energy_eV": {"r²SCAN+rVV10": 7.96, "PBEsol": 8.79, "rev-vdW-DF2": 8.08}, "clean_slab_in_r²SCAN+rVV10": {"band_edges_from_the_vacuum_on_a_3x3_mesh_through_Gamma_eV": [-5.58, -4.01]}, "other_runs": "Those of the lone adatom, the clean slab and the other references are in this pair's record of two atoms, and each smaller cluster's in its own.", "notes_on_the_results": {"doubts": ["With 1, 2 and 3 Re a reacted structure lies lower in r²SCAN+rVV10, so the intact ones that the energies use are only metastable."]}, "run_times": ["relaxations with a learned potential, and not DFT, 4 runs (51 atoms): 1 to 21 s each on one shared H100.", "search for a cluster's structures on the learned potential PET-MAD-S v1.6.0 (51 atoms): 298 s on 8 vCPUs (AMD EPYC).", "search for a cluster's structures on the learned potential PET-OMat-S v1.0.0 (51 atoms): 206 s on 8 vCPUs (Intel Xeon).", "r²SCAN+rVV10 points of a first look at a cluster, in the DFT code, 8 runs (51 atoms): 16 to 25 s each on one H100.", "r²SCAN+rVV10 points of a first look at a cluster (first steps chosen on PET-MAD-S v1.6.0, corrected to them), in the DFT code, 4 runs (51 atoms): 25 to 31 s each on one H100.", "r²SCAN+rVV10 points of a first look at a cluster (first steps chosen on PET-OMat-S v1.0.0, corrected to them), in the DFT code, 6 runs (51 atoms): 23 to 29 s each on one H100.", "r²SCAN+rVV10 points that relax a cluster (first steps chosen on PET-MAD-S v1.6.0, corrected to them), in the DFT code, 2 runs (51 atoms): 19 to 60 s each on one H100.", "r²SCAN+rVV10 points that relax a cluster (first steps chosen on PET-OMat-S v1.0.0, corrected to them), in the DFT code, 3 runs (51 atoms): 49 to 63 s each on one H100.", "r²SCAN+rVV10 points that relax a cluster, in the DFT code, 3 runs (51 atoms): 9 to 51 s each on one H100.", "r²SCAN+rVV10 points that relax a cluster, with the search for lower states, in the DFT code, 2 runs (51 atoms): 43 to 48 s each on one H100.", "r²SCAN+rVV10 points that relax a cluster, with the search for lower states (first steps chosen on PET-OMat-S v1.0.0, corrected to them), in the DFT code (51 atoms): 37 s on one H100.", "r²SCAN+rVV10 points that relax a cluster, with the search for lower states (first steps chosen on PET-MAD-S v1.6.0, corrected to them), in the DFT code (51 atoms): 41 s on one H100.", "PBEsol points that relax a cluster, with the search for lower states (first steps chosen on PET-MAD-S v1.6.0, corrected to them), in the DFT code (51 atoms): 41 s on one H100.", "rev-vdW-DF2 points that relax a cluster, with the search for lower states (first steps chosen on PET-MAD-S v1.6.0, corrected to them), in the DFT code (51 atoms): 46 s on one H100.", "r²SCAN+rVV10 single points of a cluster lifted off its slab, with the search for lower states, in the DFT code, 2 runs (3 atoms): 16 to 29 s each on one H100.", "PBEsol points that relax a cluster, with the search for lower states, in the DFT code (51 atoms): 20 s on one H100.", "rev-vdW-DF2 points that relax a cluster, with the search for lower states, in the DFT code (51 atoms): 28 s on one H100."]}